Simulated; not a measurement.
{"material": "P6₃mc CuI(11-20) on Pcca BiGaO₃(100)", "family": "junctions of semiconductors and insulators", "design": {"substrate": "BiGaO3", "film": "CuI P6_3mc", "fit": 1}, "method": "One abrupt interface between two stoichiometric slabs in vacuum, at 0 K, with the film strained to the substrate. Indices are on the axes of each space group's standard setting. Each crystal was relaxed beforehand in r²SCAN+rVV10 in VASP. The learned potential PET-MAD ranked its faces and endings, and with D3 chose the arrangement, and but for magnetic metals and some other magnets set the film's thinning and inner displacements and each slab's far face, which DFT holds as they are. r²SCAN+rVV10 in our DFT code (PAW, 480 eV, dipole correction) relaxed up to 6 Å on each side of the interface, and the same atoms of each slab alone, for up to three pairs of endings. The values are those of the pair with the highest work of separation less the cost of its two cuts, which is the potential's less what the bare slabs gain in DFT. Band edges are those of the unstrained bulk crystals in HSE06, plus any spin–orbit shift from r²SCAN in VASP, lined up by the atoms' potentials in each slab's middle, and followed to the interface along any field there.", "check_against_measurements": {"summary": "The valence offsets were compared with published measurements on 103 pairs, whatever face was measured, and the conduction offsets on 40, many of them derived from measured gaps. They were 0.91 and 0.93 eV off (root mean square). Half of the valence offsets were within 0.38 eV, but 19 missed by over 1 eV, and the worst by 3.9 eV. Sorted afterwards, those with a face that is said to be made neutral by a partly filled plane, or with a warning of a field, did no better than predicting no change, and those with a gap of over 6 eV were about 1.2 eV off. The work and the dipole are unchecked. About a fifth of the library was added after this comparison: most of its magnets, ordered alloys and semimetals, every crystal of over 24 atoms, and those with Pr, Nd or a noble gas.", "properties": {"valence offset": {"bar": "missed, with a mean error in a change of 0.92 eV, against a bar of 0.35 and 1.76 for predicting no change", "least_change_taken_as_resolved": "0.95 eV"}, "conduction offset": {"bar": "missed, with a mean error in a change of 0.70 eV, against a bar of 0.35 and 1.42 for predicting no change", "least_change_taken_as_resolved": "0.95 eV"}}}, "warnings": ["Nothing tests how far the two crystals would react in time, or whether this interface could be grown. Other faces, endings or oxygen contents can give very different values."], "caution": "Some of these results are doubtful; see the notes after them.", "substrate": {"formula": "BiGaO3", "space_group": "Pcca", "lattice_lengths_A": [5.413, 5.143, 9.878], "face": "(100)", "cells_in_the_ending": 1, "outer_planes_before_relaxing": "O, O₂ at 0.5 Å, Bi₂Ga₂ at 1.4 Å, O₂ at 2.2 Å (the cut goes through a plane of O₂, and leaves it partly filled, with O)", "on_the_relaxed_bare_face": "each element's outermost atom lies at a depth of 0.0 Å for Bi, 0.1 Å for O and 1.2 Å for Ga", "hse06_gap_eV": 2.94, "r2scan_rvv10_gap_without_spin_orbit_coupling_eV": 2.34, "spin_orbit_coupling_included": true, "bare_ionisation_energy_eV": 6.13, "bare_electron_affinity_eV": 3.19}, "film": {"formula": "CuI", "space_group": "P6_3mc", "lattice_lengths_A": [4.216, 4.216, 6.964], "face": "(11-20)", "cells_in_the_ending": 1, "outer_planes_before_relaxing": "Cu₂I₂, Cu₂I₂ at 2.1 Å", "on_the_relaxed_bare_face": "each element's outermost atom lies at a depth of 0.0 Å for I and 1.1 Å for Cu", "note": "The lattice lengths are the unstrained crystal's, and the bare levels the strained film's.", "hse06_gap_eV": 2.59, "r2scan_rvv10_gap_without_spin_orbit_coupling_eV": 1.72, "spin_orbit_coupling_included": true, "bare_ionisation_energy_eV": 5.38, "bare_electron_affinity_eV": 2.79}, "fit": "2 cells of CuI(11-20) on 2 of BiGaO₃(100), with [1-10-1] along [001], in 101.6 Å² and 212 atoms; the film is strained by +3.1% and −3.1% in the plane and +0.4% along its normal", "values": {"valence_offset_eV": 2.19, "conduction_offset_eV": 1.84, "work_of_separation_J_per_m2": 0.36, "shortest_distance_across_A": 1.99, "interface_dipole_eV": 1.43, "alignment": "staggered (type II), with the lower conduction edge in BiGaO₃ and the higher valence edge in CuI"}, "standard_errors": {}, "definitions": {"valence_offset_eV": "The film's valence edge less the substrate's.", "conduction_offset_eV": "The film's conduction edge less the substrate's.", "work_of_separation_J_per_m2": "The energy to part the interface into two relaxed slabs, with the film still strained.", "shortest_distance_across_A": "The shortest distance between an atom of the substrate and one of the film.", "interface_dipole_eV": "How far joining raises the film's levels against the substrate's, from where a common vacuum level puts them."}, "search": ["the learned potential PET-MAD, with D3's dispersion, relaxed 32 placings, and has a work of separation of 0.47 J/m² for this one", "BiGaO₃ ends, before relaxing and in one cell of its face, in O, O₂ at 0.5 Å, Bi₂Ga₂ at 1.4 Å, O₂ at 2.2 Å (the cut goes through a plane of O₂, and leaves it partly filled, with O)", "CuI ends, before relaxing and in one cell of its face, in Cu₂I₂, Cu₂I₂ at 2.1 Å"], "other_endings": [], "bonding": "shortest distance across 1.99 Å (Cu–O, the film's atom first); contacts within 1.17 times their covalent radii and 0.7 Å of both atoms' shortest: Cu–O 3.9 per nm² at 1.99–2.08 Å, I–Bi 3.0 per nm² at 3.10–3.35 Å", "structure": {"cell_A": [[0.0, 9.878, 0.0], [-10.286, 0.0, 0.0], [0.0, 0.0, 50.4]], "symbols": "O O O Bi Bi Ga Ga O O O O O O Bi Bi Ga Ga O O O O O O Bi Bi Ga Ga O O O O O O Bi Bi Ga Ga O O O O O O Bi Bi Ga Ga O O O O O O Bi Bi Ga Ga O O O O O O Bi Bi Ga Ga O O O O O O Bi Bi Ga Ga O O O O O O Bi Bi Ga Ga O O O O O O Bi Bi Ga Ga O O O O O O Bi Bi Ga Ga O O O O O O Bi Bi Ga Ga O O O O O O Bi Bi Ga Ga O O O O O O Bi Bi Ga Ga O O O Cu Cu I I Cu Cu I I Cu Cu I I Cu Cu I I Cu Cu I I Cu Cu I I Cu Cu I I Cu Cu I I Cu Cu I I Cu Cu I I Cu Cu I I Cu Cu I I Cu Cu I I Cu Cu I I Cu Cu I I Cu Cu I I Cu Cu I I Cu Cu I I", "substrate_atoms": 140, "positions_from_the_learned_potential_A": [[-2.03, 6.97, 6.74], [-3.49, 9.65, 6.75], [-1.46, 4.16, 6.63], [-4.88, 1.04, 7.51], [-5.5, 5.83, 7.08], [-2.39, 3.91, 8.16], [-2.48, 8.46, 7.65], [-0.93, 9.35, 8.26], [-4.17, 4.08, 8.33], [-1.74, 2.42, 9.03], [-3.19, 7.8, 9.26], [-4.06, 0.72, 9.51], [-1.45, 5.31, 9.24], [-5.11, 8.76, 10.25], [-5.1, 3.75, 10.31], [-2.58, 6.41, 10.31], [-2.55, 1.41, 10.34], [-1.23, 0.48, 11.19], [-4.06, 5.54, 11.0], [-3.31, 2.52, 11.64], [-1.82, 7.3, 11.76], [-3.96, 9.37, 12.16], [-1.19, 4.44, 12.16], [-5.14, 1.13, 13.01], [-5.14, 6.06, 13.01], [-2.57, 3.55, 13.01], [-2.57, 8.49, 13.01], [-1.19, 9.37, 13.85], [-3.96, 4.44, 13.85], [-1.85, 2.47, 14.36], [-3.29, 7.41, 14.36], [-3.96, 0.5, 14.87], [-1.19, 5.44, 14.87], [-5.14, 8.75, 15.71], [-5.14, 3.81, 15.71], [-2.57, 6.33, 15.71], [-2.57, 1.39, 15.71], [-1.19, 0.5, 16.55], [-3.96, 5.44, 16.55], [-3.29, 2.47, 17.07], [-1.85, 7.41, 17.07], [-3.96, 9.37, 17.58], [-1.19, 4.44, 17.58], [-5.14, 1.13, 18.42], [-5.14, 6.06, 18.42], [-2.57, 3.55, 18.42], [-2.57, 8.49, 18.42], [-1.19, 9.37, 19.26], [-3.96, 4.44, 19.26], [-1.85, 2.56, 19.84], [-3.3, 7.32, 19.7], [-3.93, 0.49, 20.25], [-1.06, 5.51, 20.44], [-5.18, 8.76, 21.15], [-5.18, 3.73, 21.11], [-2.55, 6.37, 21.1], [-2.61, 1.42, 21.11], [-1.14, 0.66, 21.93], [-3.63, 5.25, 22.18], [-3.39, 2.4, 22.47], [-1.87, 7.68, 22.23], [-4.17, 9.34, 23.1], [-0.94, 4.0, 23.14], [-5.37, 1.05, 23.9], [-4.83, 5.94, 24.29], [-2.74, 3.91, 23.29], [-2.67, 8.44, 23.72], [-1.6, 9.56, 24.68], [-3.63, 4.28, 24.84], [-3.17, 7.07, 24.78], [-7.17, 6.97, 6.74], [-8.63, 9.65, 6.75], [-6.61, 4.16, 6.63], [-10.03, 1.04, 7.51], [-0.36, 5.83, 7.08], [-7.54, 3.91, 8.16], [-7.62, 8.46, 7.65], [-6.07, 9.35, 8.26], [-9.31, 4.08, 8.33], [-6.88, 2.42, 9.03], [-8.33, 7.8, 9.26], [-9.2, 0.72, 9.51], [-6.6, 5.31, 9.24], [-10.25, 8.76, 10.25], [-10.24, 3.75, 10.31], [-7.72, 6.41, 10.31], [-7.69, 1.41, 10.34], [-6.37, 0.48, 11.19], [-9.2, 5.54, 11.0], [-8.45, 2.52, 11.64], [-6.96, 7.3, 11.76], [-9.1, 9.37, 12.16], [-6.33, 4.44, 12.16], [0.0, 1.13, 13.01], [0.0, 6.06, 13.01], [-7.71, 3.55, 13.01], [-7.71, 8.49, 13.01], [-6.33, 9.37, 13.85], [-9.1, 4.44, 13.85], [-7.0, 2.47, 14.36], [-8.43, 7.41, 14.36], [-9.1, 0.5, 14.87], [-6.33, 5.44, 14.87], [0.0, 8.75, 15.71], [0.0, 3.81, 15.71], [-7.71, 6.33, 15.71], [-7.71, 1.39, 15.71], [-6.33, 0.5, 16.55], [-9.1, 5.44, 16.55], [-8.43, 2.47, 17.07], [-7.0, 7.41, 17.07], [-9.1, 9.37, 17.58], [-6.33, 4.44, 17.58], [0.0, 1.13, 18.42], [0.0, 6.06, 18.42], [-7.71, 3.55, 18.42], [-7.71, 8.49, 18.42], [-6.33, 9.37, 19.26], [-9.1, 4.44, 19.26], [-7.01, 2.57, 19.85], [-8.44, 7.32, 19.71], [-9.07, 0.51, 20.25], [-6.21, 5.52, 20.45], [-0.02, 8.76, 21.14], [-0.04, 3.73, 21.09], [-7.69, 6.39, 21.12], [-7.76, 1.42, 21.13], [-6.28, 0.66, 21.93], [-8.79, 5.29, 22.21], [-8.57, 2.4, 22.5], [-7.03, 7.7, 22.25], [-9.29, 9.42, 23.07], [-6.11, 3.97, 23.13], [-0.22, 1.09, 23.86], [-10.05, 5.92, 24.26], [-7.9, 3.92, 23.3], [-7.78, 8.54, 23.71], [-6.75, 9.62, 24.72], [-8.74, 4.35, 24.88], [-8.46, 7.24, 24.8], [-1.75, 9.51, 42.51], [-3.59, 2.81, 42.63], [-5.83, 2.61, 43.77], [-1.52, 1.84, 43.75], [-0.05, 1.5, 41.7], [-5.54, 1.19, 41.7], [-3.02, 5.06, 41.53], [-4.06, 8.98, 41.53], [-2.34, 9.15, 39.65], [-3.2, 3.39, 39.61], [-5.6, 2.44, 39.42], [-1.32, 1.62, 39.42], [-10.01, 1.69, 37.37], [-5.72, 0.88, 37.37], [-2.99, 4.84, 37.37], [-3.81, 8.99, 37.37], [-2.3, 9.1, 35.25], [-3.15, 3.35, 35.25], [-5.56, 2.37, 35.25], [-1.24, 1.58, 35.25], [-10.01, 1.69, 33.14], [-5.72, 0.88, 33.14], [-2.99, 4.84, 33.14], [-3.81, 8.99, 33.14], [-2.39, 9.12, 30.94], [-3.18, 3.29, 31.05], [-5.6, 2.34, 31.02], [-1.24, 1.58, 31.04], [-9.99, 1.69, 28.91], [-5.81, 0.87, 28.86], [-3.07, 4.86, 29.01], [-3.75, 9.15, 28.73], [-1.98, 9.44, 26.66], [-3.47, 3.64, 26.72], [-5.83, 2.55, 26.91], [-1.37, 2.06, 26.95], [-6.9, 4.58, 42.51], [-8.73, 7.75, 42.63], [-0.69, 7.55, 43.77], [-6.66, 6.78, 43.75], [-5.19, 6.44, 41.7], [-0.4, 6.13, 41.7], [-8.16, 0.12, 41.53], [-9.21, 4.04, 41.53], [-7.49, 4.21, 39.65], [-8.35, 8.33, 39.61], [-0.46, 7.38, 39.42], [-6.46, 6.56, 39.42], [-4.87, 6.63, 37.37], [-0.57, 5.82, 37.37], [-8.13, 9.78, 37.37], [-8.95, 4.05, 37.37], [-7.44, 4.16, 35.25], [-8.29, 8.29, 35.25], [-0.42, 7.31, 35.25], [-6.38, 6.52, 35.25], [-4.87, 6.63, 33.14], [-0.57, 5.82, 33.14], [-8.13, 9.78, 33.14], [-8.95, 4.05, 33.14], [-7.42, 4.19, 31.03], [-8.32, 8.38, 30.93], [-0.44, 7.37, 31.09], [-6.41, 6.59, 31.07], [-4.72, 6.81, 29.13], [-0.63, 5.69, 29.15], [-8.2, 9.7, 28.71], [-8.95, 4.08, 28.95], [-7.74, 4.36, 26.59], [-8.41, 7.91, 26.71], [-0.61, 7.25, 27.08], [-6.25, 6.5, 27.06]], "relaxed_positions_A": [[-2.03, 6.97, 6.74], [-3.49, 9.65, 6.75], [-1.46, 4.16, 6.63], [-4.88, 1.04, 7.51], [-5.5, 5.83, 7.08], [-2.39, 3.91, 8.16], [-2.48, 8.46, 7.65], [-0.93, 9.35, 8.26], [-4.17, 4.08, 8.33], [-1.74, 2.42, 9.03], [-3.19, 7.8, 9.26], [-4.06, 0.72, 9.51], [-1.45, 5.31, 9.24], [-5.11, 8.76, 10.25], [-5.1, 3.75, 10.31], [-2.58, 6.41, 10.31], [-2.55, 1.41, 10.34], [-1.23, 0.48, 11.19], [-4.06, 5.54, 11.0], [-3.31, 2.52, 11.64], [-1.82, 7.3, 11.76], [-3.96, 9.37, 12.16], [-1.19, 4.44, 12.16], [-5.14, 1.13, 13.01], [-5.14, 6.06, 13.01], [-2.57, 3.55, 13.01], [-2.57, 8.49, 13.01], [-1.19, 9.37, 13.85], [-3.96, 4.44, 13.85], [-1.85, 2.47, 14.36], [-3.29, 7.41, 14.36], [-3.96, 0.5, 14.87], [-1.19, 5.44, 14.87], [-5.14, 8.75, 15.71], [-5.14, 3.81, 15.71], [-2.57, 6.33, 15.71], [-2.57, 1.39, 15.71], [-1.19, 0.5, 16.55], [-3.96, 5.44, 16.55], [-3.29, 2.47, 17.07], [-1.85, 7.41, 17.07], [-3.96, 9.37, 17.58], [-1.19, 4.44, 17.58], [-5.14, 1.13, 18.42], [-5.14, 6.06, 18.42], [-2.57, 3.55, 18.42], [-2.57, 8.49, 18.42], [-1.19, 9.37, 19.26], [-3.96, 4.44, 19.26], [-1.85, 2.54, 19.82], [-3.31, 7.3, 19.67], [-3.92, 0.48, 20.24], [-1.05, 5.53, 20.43], [-5.19, 8.77, 21.17], [-5.18, 3.74, 21.13], [-2.55, 6.37, 21.08], [-2.62, 1.42, 21.1], [-1.15, 0.67, 21.92], [-3.62, 5.25, 22.14], [-3.41, 2.41, 22.45], [-1.91, 7.71, 22.19], [-4.19, 9.36, 23.11], [-0.95, 3.95, 23.15], [-5.4, 1.08, 23.91], [-4.85, 5.97, 24.33], [-2.76, 3.92, 23.27], [-2.68, 8.45, 23.7], [-1.62, 9.57, 24.66], [-3.65, 4.3, 24.82], [-3.16, 7.07, 24.76], [-7.17, 6.97, 6.74], [-8.63, 9.65, 6.75], [-6.61, 4.16, 6.63], [-10.03, 1.04, 7.51], [-0.36, 5.83, 7.08], [-7.54, 3.91, 8.16], [-7.62, 8.46, 7.65], [-6.07, 9.35, 8.26], [-9.31, 4.08, 8.33], [-6.88, 2.42, 9.03], [-8.33, 7.8, 9.26], [-9.2, 0.72, 9.51], [-6.6, 5.31, 9.24], [-10.25, 8.76, 10.25], [-10.24, 3.75, 10.31], [-7.72, 6.41, 10.31], [-7.69, 1.41, 10.34], [-6.37, 0.48, 11.19], [-9.2, 5.54, 11.0], [-8.45, 2.52, 11.64], [-6.96, 7.3, 11.76], [-9.1, 9.37, 12.16], [-6.33, 4.44, 12.16], [0.0, 1.13, 13.01], [0.0, 6.06, 13.01], [-7.71, 3.55, 13.01], [-7.71, 8.49, 13.01], [-6.33, 9.37, 13.85], [-9.1, 4.44, 13.85], [-7.0, 2.47, 14.36], [-8.43, 7.41, 14.36], [-9.1, 0.5, 14.87], [-6.33, 5.44, 14.87], [0.0, 8.75, 15.71], [0.0, 3.81, 15.71], [-7.71, 6.33, 15.71], [-7.71, 1.39, 15.71], [-6.33, 0.5, 16.55], [-9.1, 5.44, 16.55], [-8.43, 2.47, 17.07], [-7.0, 7.41, 17.07], [-9.1, 9.37, 17.58], [-6.33, 4.44, 17.58], [0.0, 1.13, 18.42], [0.0, 6.06, 18.42], [-7.71, 3.55, 18.42], [-7.71, 8.49, 18.42], [-6.33, 9.37, 19.26], [-9.1, 4.44, 19.26], [-7.01, 2.55, 19.83], [-8.45, 7.31, 19.68], [-9.07, 0.5, 20.24], [-6.2, 5.53, 20.44], [-0.04, 8.77, 21.16], [-0.04, 3.75, 21.12], [-7.7, 6.38, 21.1], [-7.77, 1.43, 21.12], [-6.29, 0.66, 21.92], [-8.8, 5.27, 22.16], [-8.57, 2.42, 22.47], [-7.07, 7.71, 22.22], [-9.31, 9.44, 23.06], [-6.12, 3.98, 23.12], [-0.24, 1.11, 23.87], [-10.07, 5.94, 24.36], [-7.91, 3.95, 23.28], [-7.81, 8.54, 23.7], [-6.76, 9.63, 24.69], [-8.73, 4.37, 24.87], [-8.48, 7.26, 24.81], [-1.75, 9.52, 42.51], [-3.58, 2.82, 42.62], [-5.83, 2.61, 43.77], [-1.51, 1.84, 43.75], [-0.05, 1.51, 41.7], [-5.54, 1.2, 41.7], [-3.02, 5.07, 41.53], [-4.06, 8.98, 41.53], [-2.34, 9.16, 39.65], [-3.2, 3.4, 39.6], [-5.6, 2.45, 39.42], [-1.32, 1.63, 39.42], [-10.01, 1.7, 37.37], [-5.72, 0.88, 37.37], [-2.99, 4.85, 37.37], [-3.81, 9.0, 37.37], [-2.3, 9.11, 35.25], [-3.14, 3.35, 35.25], [-5.56, 2.38, 35.25], [-1.24, 1.59, 35.25], [-10.01, 1.7, 33.13], [-5.72, 0.88, 33.13], [-2.99, 4.85, 33.13], [-3.81, 9.0, 33.13], [-2.4, 9.12, 30.94], [-3.17, 3.3, 31.05], [-5.59, 2.34, 31.02], [-1.24, 1.58, 31.04], [-9.99, 1.71, 28.94], [-5.79, 0.86, 28.9], [-3.06, 4.84, 28.98], [-3.73, 9.15, 28.69], [-1.98, 9.41, 26.67], [-3.43, 3.62, 26.69], [-5.81, 2.51, 26.91], [-1.33, 2.07, 26.92], [-6.9, 4.58, 42.51], [-8.73, 7.76, 42.62], [-0.68, 7.55, 43.77], [-6.66, 6.78, 43.75], [-5.19, 6.45, 41.7], [-0.39, 6.14, 41.7], [-8.16, 0.13, 41.53], [-9.21, 4.04, 41.53], [-7.49, 4.22, 39.65], [-8.35, 8.34, 39.6], [-0.46, 7.38, 39.42], [-6.46, 6.57, 39.42], [-4.87, 6.64, 37.37], [-0.57, 5.82, 37.37], [-8.13, 9.78, 37.37], [-8.95, 4.06, 37.37], [-7.44, 4.17, 35.25], [-8.29, 8.29, 35.25], [-0.41, 7.31, 35.25], [-6.38, 6.53, 35.25], [-4.87, 6.64, 33.13], [-0.57, 5.82, 33.13], [-8.13, 9.78, 33.13], [-8.95, 4.06, 33.13], [-7.4, 4.2, 31.04], [-8.32, 8.38, 30.95], [-0.45, 7.38, 31.08], [-6.4, 6.6, 31.06], [-4.7, 6.8, 29.14], [-0.63, 5.67, 29.18], [-8.19, 9.71, 28.71], [-8.92, 4.08, 28.94], [-7.72, 4.29, 26.59], [-8.31, 7.99, 26.75], [-0.58, 7.21, 27.08], [-6.25, 6.46, 27.06]], "largest_force_eV_per_A": 0.068}, "notes_on_the_results": {"warnings": ["BiGaO₃'s bare levels, and so the dipole, are those of its partly filled plane, and may be far from a real surface's. So may the line-up, where the crystals hardly bond.", "Alone, the slab of BiGaO₃ has rearranged, moving an atom of Bi by 1.3 Å. Its bare levels are that slab's, and the work is measured against it.", "Alone, the slab of CuI has rearranged, moving an atom of Cu by 1.4 Å. Its bare levels are that slab's, and the work is measured against it."]}, "run_times": ["structure search with the learned potential PET-MAD and D3 (212 atoms): 669 s on 16 vCPUs (Intel Xeon).", "r²SCAN+rVV10 potentials and edges of a bulk crystal in our DFT code, 2 runs (4 to 20 atoms): 6 to 7 s each on 16 vCPUs (AMD EPYC).", "HSE06 band edges of a bulk crystal in our DFT code (20 atoms): 26 s on 60 vCPUs (AMD EPYC).", "HSE06 band edges of a bulk crystal in our DFT code (4 atoms): 8 s on 16 vCPUs (AMD EPYC).", "r²SCAN+rVV10 relaxation of a slab in our DFT code, 3 runs (72 to 212 atoms): 81 to 2,478 s each on 16 vCPUs (Intel Xeon).", "r²SCAN+rVV10 single point of a slab in our DFT code, 3 runs (72 to 212 atoms): 53 to 549 s each on 16 vCPUs (Intel Xeon)."]}